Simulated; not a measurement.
{"material": "amorphous Si₇₅Y₂₅ oxynitride with 15% N", "family": "silicate, aluminate and oxynitride glasses", "design": {"Al": 0, "Mg": 0, "Sr": 0, "La": 0, "Y": 25, "Sc": 0, "Ta": 0, "Ti": 0, "nitrogen": 15}, "nominal_atomic_percent": {"Si": 27.33, "Y": 9.11, "O": 54.02, "N": 9.53}, "method": "One small cell of this glass, which a learned potential quenched from the melt. r²SCAN in the DFT code relaxed the atoms without spin, in a cell whose volume the potential had set, and HSE06 was run on the result. A gap lies between a cell's highest filled and lowest empty levels at Γ, so tail and defect states count. The formation energy is from the elements' crystals and O₂ and N₂ molecules, with no correction. The quench is many orders of magnitude faster than any real melt's, and the glass has no hydrogen or pores, so a deposited film may be denser or lighter. This composition may crystallise, unmix or lose nitrogen when it is really melted.", "check_against_measurements": "None of these values has been checked against measurements.", "atoms_in_the_cell": {"N": 8, "O": 44, "Si": 22, "Y": 8}, "shows_crystalline_order": false, "formation_energy_ev_per_atom": -2.799, "r2scan_gap_ev": 3.873, "hse06_gap_ev": 4.828, "relaxation": {"converged": true, "steps": 6, "energy_change_ev": -0.141, "largest_force_left_ev_per_angstrom": 0.059}, "structure_from_the_learned_potential": {"cubic_cell_side_angstrom": 10.384, "positions_angstrom": {"N": [[5.161, 9.742, 2.458], [8.542, 0.848, 5.054], [4.647, 6.849, 1.739], [8.761, 4.437, 8.29], [7.043, 2.371, 6.958], [9.225, 9.046, 2.775], [5.873, 1.497, 4.258], [9.148, 1.276, 2.295]], "O": [[9.666, 1.921, 7.998], [5.837, 2.915, 1.923], [4.331, 5.932, 6.612], [8.326, 3.561, 1.041], [7.257, 3.426, 4.35], [4.564, 1.351, 7.919], [1.307, 5.51, 5.11], [2.121, 3.788, 0.215], [4.933, 3.889, 8.013], [4.705, 6.349, 9.226], [8.882, 7.095, 8.379], [4.627, 8.648, 0.169], [2.001, 7.989, 6.015], [8.65, 6.055, 5.911], [5.372, 4.899, 3.458], [0.316, 3.743, 2.287], [2.154, 2.435, 7.692], [2.741, 0.741, 9.779], [6.669, 5.992, 7.574], [4.059, 3.171, 4.417], [3.388, 0.566, 3.862], [9.498, 3.287, 5.927], [1.713, 2.476, 4.986], [1.345, 7.91, 8.592], [10.159, 9.184, 7.015], [7.139, 7.982, 1.355], [6.37, 2.432, 9.694], [0.428, 10.293, 4.152], [2.522, 2.313, 2.368], [1.292, 9.586, 1.711], [2.513, 6.79, 0.066], [1.86, 5.302, 8.13], [7.102, 7.633, 3.952], [8.873, 6.3, 2.431], [2.135, 10.256, 7.357], [6.517, 4.95, 0.149], [0.186, 5.772, 10.038], [7.459, 8.748, 7.015], [1.144, 7.661, 3.591], [3.526, 6.702, 4.215], [10.356, 2.084, 0.235], [8.851, 9.484, 9.299], [2.79, 4.929, 2.522], [5.075, 9.395, 5.234]], "Si": [[2.001, 6.936, 4.77], [7.23, 1.905, 5.207], [8.106, 7.717, 2.733], [4.078, 7.057, 0.131], [1.959, 3.775, 1.767], [5.526, 8.359, 1.633], [9.614, 2.665, 1.56], [6.671, 3.432, 0.608], [1.363, 8.785, 7.256], [8.643, 3.027, 7.343], [5.148, 5.517, 7.928], [8.768, 8.714, 7.902], [5.022, 0.031, 4.017], [4.122, 5.797, 2.962], [5.773, 2.451, 8.147], [0.552, 9.044, 3.065], [5.704, 3.226, 3.595], [8.323, 5.83, 7.458], [9.149, 0.281, 3.622], [2.952, 1.099, 8.237], [2.894, 2.11, 3.98], [1.459, 6.408, 9.27]], "Y": [[2.773, 4.255, 6.349], [6.081, 7.641, 5.784], [8.474, 5.877, 0.191], [9.86, 10.34, 0.508], [0.63, 3.541, 9.069], [9.483, 4.866, 4.38], [0.25, 1.224, 6.122], [3.296, 0.136, 1.349]]}}, "structure_relaxed_by_dft": {"cubic_cell_side_angstrom": 10.384, "positions_angstrom": {"N": [[5.134, 9.711, 2.478], [8.554, 0.852, 5.064], [4.651, 6.821, 1.728], [8.757, 4.429, 8.295], [7.058, 2.368, 6.952], [9.209, 9.05, 2.781], [5.893, 1.478, 4.25], [9.124, 1.285, 2.299]], "O": [[9.663, 1.915, 7.998], [5.846, 2.901, 1.923], [4.332, 5.903, 6.609], [8.317, 3.575, 1.043], [7.257, 3.425, 4.371], [4.568, 1.348, 7.92], [1.325, 5.512, 5.116], [2.124, 3.777, 0.211], [4.963, 3.884, 8.006], [4.7, 6.346, 9.202], [8.879, 7.093, 8.365], [4.639, 8.625, 0.167], [2.023, 7.98, 6.011], [8.645, 6.052, 5.902], [5.395, 4.891, 3.444], [0.292, 3.761, 2.284], [2.144, 2.422, 7.708], [2.733, 0.712, 9.77], [6.674, 6.011, 7.553], [4.07, 3.169, 4.397], [3.399, 0.589, 3.835], [9.489, 3.29, 5.933], [1.723, 2.476, 5.002], [1.363, 7.895, 8.588], [10.187, 9.193, 7.019], [7.127, 7.97, 1.333], [6.382, 2.429, 9.697], [0.421, 10.3, 4.131], [2.49, 2.32, 2.371], [1.307, 9.562, 1.724], [2.516, 6.769, 0.072], [1.854, 5.287, 8.132], [7.031, 7.705, 3.919], [8.831, 6.316, 2.451], [2.157, 10.25, 7.346], [6.509, 4.954, 0.16], [0.185, 5.774, 10.034], [7.504, 8.819, 6.994], [1.138, 7.656, 3.599], [3.534, 6.697, 4.199], [10.345, 2.105, 0.243], [8.894, 9.46, 9.32], [2.795, 4.918, 2.515], [5.023, 9.425, 5.276]], "Si": [[2.02, 6.935, 4.762], [7.224, 1.894, 5.214], [8.066, 7.733, 2.726], [4.086, 7.037, 0.13], [1.935, 3.777, 1.757], [5.512, 8.343, 1.631], [9.597, 2.673, 1.563], [6.662, 3.438, 0.61], [1.383, 8.781, 7.254], [8.64, 3.021, 7.357], [5.173, 5.508, 7.919], [8.786, 8.717, 7.907], [5.011, 0.028, 4.034], [4.132, 5.774, 2.954], [5.789, 2.442, 8.142], [0.543, 9.036, 3.07], [5.718, 3.213, 3.597], [8.324, 5.823, 7.458], [9.147, 0.289, 3.625], [2.96, 1.095, 8.236], [2.891, 2.127, 3.974], [1.465, 6.393, 9.27]], "Y": [[2.798, 4.257, 6.354], [6.098, 7.717, 5.805], [8.432, 5.912, 0.204], [9.896, 10.368, 0.511], [0.619, 3.552, 9.065], [9.443, 4.848, 4.387], [0.232, 1.216, 6.13], [3.302, 0.156, 1.368]]}}, "run_times": ["a learned potential's quench at 7 K/ps in LAMMPS, 4 melts to a run, 4 runs (398 atoms): 3,174 to 5,053 s each on 4 vCPUs (AMD EPYC).", "a learned potential's quench of 6 small cells in LAMMPS (77 atoms): 243 s on 4 vCPUs (AMD EPYC).", "r²SCAN relaxation, 6 runs (77 to 82 atoms): 48 to 93 s each on 16 vCPUs (Intel Xeon).", "r²SCAN single point, 6 runs (77 to 82 atoms): 7 to 13 s each on 16 vCPUs (Intel Xeon).", "HSE06 single point, 6 runs (77 to 82 atoms): 16 to 33 s each on 16 vCPUs (Intel Xeon)."]}